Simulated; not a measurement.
{"material": "amorphous Si₆₄Mg₁₉La₁₇ oxide", "family": "silicate, aluminate and oxynitride glasses", "design": {"Al": 0, "Mg": 19, "Sr": 0, "La": 17, "Y": 0, "Sc": 0, "Ta": 0, "Ti": 0, "nitrogen": 0}, "nominal_atomic_percent": {"Si": 23.49, "Mg": 6.97, "La": 6.24, "O": 63.3}, "method": "One small cell of this glass, which a learned potential quenched from the melt. r²SCAN in the DFT code relaxed the atoms without spin, in a cell whose volume the potential had set, and HSE06 was run on the result. A gap lies between a cell's highest filled and lowest empty levels at Γ, so tail and defect states count. The formation energy is from the elements' crystals and O₂ and N₂ molecules, with no correction. The quench is many orders of magnitude faster than any real melt's, and the glass has no hydrogen or pores, so a deposited film may be denser or lighter. This composition may crystallise or unmix when it is really melted.", "check_against_measurements": "None of these values has been checked against measurements.", "atoms_in_the_cell": {"La": 4, "Mg": 6, "O": 50, "Si": 19}, "shows_crystalline_order": false, "formation_energy_ev_per_atom": -3.063, "r2scan_gap_ev": 4.731, "hse06_gap_ev": 5.944, "relaxation": {"converged": true, "steps": 8, "energy_change_ev": -0.081, "largest_force_left_ev_per_angstrom": 0.018}, "structure_from_the_learned_potential": {"cubic_cell_side_angstrom": 10.349, "positions_angstrom": {"La": [[10.043, 0.252, 5.251], [6.042, 7.019, 6.991], [8.92, 4.91, 4.084], [3.648, 0.208, 2.663]], "Mg": [[8.238, 10.215, 1.281], [9.772, 6.78, 1.236], [6.362, 2.222, 3.179], [8.694, 10.002, 8.525], [5.492, 8.819, 0.389], [3.399, 9.172, 6.263]], "O": [[8.661, 2.669, 5.063], [8.687, 3.462, 9.962], [3.696, 8.385, 1.371], [6.953, 8.771, 1.853], [7.476, 8.902, 4.516], [4.493, 2.425, 2.595], [7.095, 1.472, 1.532], [7.653, 2.935, 7.547], [2.402, 3.835, 2.021], [7.398, 0.648, 6.079], [9.493, 0.182, 2.827], [1.934, 0.109, 6.532], [9.597, 4.828, 1.826], [6.88, 5.07, 8.898], [5.286, 5.205, 6.042], [1.657, 10.131, 9.12], [2.725, 6.007, 0.585], [5.663, 0.432, 4.013], [3.432, 7.375, 7.149], [6.051, 7.469, 9.361], [5.395, 9.205, 6.166], [10.042, 0.867, 7.6], [8.793, 6.313, 5.955], [6.164, 2.601, 9.675], [6.035, 2.779, 5.405], [1.156, 8.034, 0.463], [4.868, 0.391, 0.542], [6.932, 4.189, 3.091], [9.628, 9.77, 10.27], [8.871, 7.217, 2.928], [9.049, 8.73, 7.019], [1.404, 0.143, 1.335], [4.175, 3.097, 7.22], [0.291, 8.084, 4.989], [3.308, 3.775, 9.716], [2.077, 6.251, 5.198], [6.323, 5.796, 1.028], [1.358, 1.284, 3.613], [4.483, 5.133, 2.751], [3.57, 3.613, 4.669], [2.316, 4.885, 7.521], [2.802, 8.779, 4.396], [7.125, 0.075, 9.693], [1.621, 7.117, 2.736], [0.738, 6.946, 7.298], [8.535, 6.781, 10.149], [1.866, 2.281, 8.136], [6.409, 6.73, 3.527], [0.836, 4.239, 10.279], [10.23, 2.285, 1.428]], "Si": [[1.743, 7.58, 4.305], [9.832, 7.481, 6.389], [3.691, 3.736, 3.035], [2.211, 6.356, 6.858], [4.73, 3.725, 5.83], [1.299, 0.791, 7.86], [0.418, 1.057, 2.339], [6.411, 9.982, 5.176], [2.449, 7.397, 1.316], [7.033, 6.323, 10.004], [7.463, 7.955, 3.146], [7.35, 3.502, 9.042], [6.239, 1.193, 0.167], [9.863, 3.692, 0.708], [2.347, 4.444, 0.494], [6.044, 5.435, 2.573], [2.91, 3.504, 8.152], [0.853, 9.603, 0.057], [7.463, 2.313, 6.081]]}}, "structure_relaxed_by_dft": {"cubic_cell_side_angstrom": 10.349, "positions_angstrom": {"La": [[10.047, 0.213, 5.258], [5.956, 7.002, 7.013], [8.963, 4.908, 4.06], [3.632, 0.219, 2.657]], "Mg": [[8.237, 10.194, 1.279], [9.718, 6.824, 1.2], [6.387, 2.222, 3.156], [8.704, 9.997, 8.531], [5.504, 8.82, 0.395], [3.38, 9.196, 6.262]], "O": [[8.643, 2.659, 5.06], [8.681, 3.452, 9.969], [3.696, 8.369, 1.381], [6.938, 8.774, 1.854], [7.477, 8.919, 4.507], [4.529, 2.444, 2.561], [7.117, 1.456, 1.528], [7.629, 2.929, 7.549], [2.423, 3.826, 2.019], [7.377, 0.647, 6.082], [9.496, 0.15, 2.821], [1.921, 0.128, 6.538], [9.626, 4.885, 1.774], [6.86, 5.056, 8.906], [5.249, 5.195, 6.019], [1.664, 10.134, 9.115], [2.673, 6.001, 0.573], [5.66, 0.442, 4.002], [3.432, 7.391, 7.155], [6.019, 7.446, 9.368], [5.382, 9.199, 6.151], [10.042, 0.876, 7.623], [8.845, 6.296, 5.915], [6.168, 2.58, 9.687], [6.024, 2.777, 5.391], [1.148, 8.053, 0.481], [4.874, 0.387, 0.559], [6.941, 4.202, 3.116], [9.635, 9.762, 10.275], [8.868, 7.237, 2.912], [9.083, 8.731, 7.013], [1.401, 0.193, 1.322], [4.177, 3.071, 7.217], [0.325, 8.097, 5.001], [3.335, 3.792, 9.709], [2.099, 6.259, 5.2], [6.359, 5.803, 1.058], [1.343, 1.278, 3.623], [4.483, 5.148, 2.762], [3.568, 3.596, 4.654], [2.357, 4.886, 7.501], [2.823, 8.8, 4.395], [7.122, 0.042, 9.711], [1.638, 7.119, 2.752], [0.754, 6.95, 7.309], [8.51, 6.798, 10.106], [1.87, 2.288, 8.143], [6.411, 6.742, 3.547], [0.862, 4.14, 10.265], [10.159, 2.317, 1.514]], "Si": [[1.77, 7.593, 4.312], [9.848, 7.468, 6.388], [3.719, 3.737, 3.022], [2.217, 6.363, 6.859], [4.718, 3.709, 5.821], [1.292, 0.798, 7.868], [0.396, 1.057, 2.348], [6.397, 9.981, 5.164], [2.435, 7.4, 1.325], [7.016, 6.314, 10.008], [7.453, 7.962, 3.146], [7.339, 3.494, 9.051], [6.253, 1.173, 0.179], [9.86, 3.695, 0.71], [2.349, 4.421, 0.49], [6.055, 5.451, 2.597], [2.921, 3.504, 8.153], [0.859, 9.626, 0.063], [7.446, 2.309, 6.077]]}}, "run_times": ["a learned potential's quench at 7 K/ps in LAMMPS, 4 melts to a run, 4 runs (398 to 403 atoms): 4,221 to 4,402 s each on 4 vCPUs (AMD EPYC).", "a learned potential's quench of 6 small cells in LAMMPS (79 atoms): 237 s on 4 vCPUs (AMD EPYC).", "r²SCAN relaxation, 6 runs (79 to 82 atoms): 26 to 58 s each on 16 vCPUs (AMD EPYC).", "r²SCAN single point, 6 runs (79 to 82 atoms): 7 to 12 s each on 16 vCPUs (AMD EPYC).", "HSE06 single point, 6 runs (79 to 82 atoms): 55 to 89 s each on 16 vCPUs (AMD EPYC, Intel Xeon)."]}